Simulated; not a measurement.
{"material": "P-4m2 InGaP₂(112) [zincblende (110)] on Pn-3m SiC₂N₄(110)", "family": "junctions of semiconductors and insulators", "design": {"substrate": "SiC2N4", "film": "InGaP2", "fit": 1}, "method": "One abrupt interface between two stoichiometric slabs in vacuum, at 0 K, with the film strained to the substrate. Indices are on the axes of each space group's standard setting. Each crystal was relaxed beforehand in r²SCAN+rVV10 in VASP. The learned potential PET-MAD ranked its faces and endings, and with D3 chose the arrangement, and but for magnetic metals and some other magnets set the film's thinning and inner displacements and each slab's far face, which DFT holds as they are. r²SCAN+rVV10 in our DFT code (PAW, 480 eV, dipole correction) relaxed up to 6 Å on each side of the interface, and the same atoms of each slab alone, for up to three pairs of endings. The values are those of the pair with the highest work of separation less the cost of its two cuts, which is the potential's less what the bare slabs gain in DFT. Band edges are those of the unstrained bulk crystals in HSE06, plus any spin–orbit shift from r²SCAN in VASP, lined up by the atoms' potentials in each slab's middle, and followed to the interface along any field there.", "check_against_measurements": {"summary": "The valence offsets were compared with published measurements on 103 pairs, whatever face was measured, and the conduction offsets on 40, many of them derived from measured gaps. They were 0.91 and 0.93 eV off (root mean square). Half of the valence offsets were within 0.38 eV, but 19 missed by over 1 eV, and the worst by 3.9 eV. Sorted afterwards, those with a face that is said to be made neutral by a partly filled plane, or with a warning of a field, did no better than predicting no change, and those with a gap of over 6 eV were about 1.2 eV off. The work and the dipole are unchecked. About a fifth of the library was added after this comparison: most of its magnets, ordered alloys and semimetals, every crystal of over 24 atoms, and those with Pr, Nd or a noble gas.", "properties": {"valence offset": {"bar": "missed, with a mean error in a change of 0.92 eV, against a bar of 0.35 and 1.76 for predicting no change", "least_change_taken_as_resolved": "0.95 eV"}, "conduction offset": {"bar": "missed, with a mean error in a change of 0.70 eV, against a bar of 0.35 and 1.42 for predicting no change", "least_change_taken_as_resolved": "0.95 eV"}}}, "warnings": ["InGaP₂ is a small ordered cell, which stands for a crystal whose mixed atoms are usually disordered. Its gap and band edges may differ from a random one's by a few tenths of an eV.", "Nothing tests how far the two crystals would react in time, or whether this interface could be grown. Other faces, endings or oxygen contents can give very different values."], "caution": "Some of these results are doubtful; see the notes after them.", "substrate": {"formula": "SiC2N4", "space_group": "Pn-3m", "lattice_lengths_A": [6.639, 6.639, 6.639], "face": "(110)", "cells_in_the_ending": 1, "outer_planes_before_relaxing": "N, C at 1.0 Å, N at 2.0 Å (the cut goes through a plane of N₂, and leaves it partly filled, with N)", "on_the_relaxed_bare_face": "each element's outermost atom lies at a depth of 0.0 Å for N, 0.0 Å for C and 1.1 Å for Si", "hse06_gap_eV": 5.56, "r2scan_rvv10_gap_without_spin_orbit_coupling_eV": 4.79, "spin_orbit_coupling_included": false, "bare_ionisation_energy_eV": 7.36, "bare_electron_affinity_eV": 1.8}, "film": {"formula": "InGaP2", "space_group": "P-4m2", "lattice_lengths_A": [3.985, 3.985, 5.709], "face": "(112)", "cells_in_the_ending": 1, "outer_planes_before_relaxing": "InGaP₂, InGaP₂ at 2.1 Å", "on_the_relaxed_bare_face": "each element's outermost atom lies at a depth of 0.0 Å for P, 0.7 Å for In and 0.8 Å for Ga", "note": "The lattice lengths are the unstrained crystal's, and the bare levels the strained film's.", "hse06_gap_eV": 1.78, "r2scan_rvv10_gap_without_spin_orbit_coupling_eV": 1.39, "spin_orbit_coupling_included": true, "bare_ionisation_energy_eV": 5.44, "bare_electron_affinity_eV": 3.66}, "fit": "3 cells of InGaP₂(112) on 2 of SiC₂N₄(110), with [20-1] along [1-10], in 124.7 Å² and 244 atoms; the film is strained by −3.8% and −4.4% in the plane and +3.0% along its normal", "values": {"valence_offset_eV": 1.57, "conduction_offset_eV": -2.21, "work_of_separation_J_per_m2": 0.11, "shortest_distance_across_A": 1.88, "interface_dipole_eV": -0.35, "alignment": "straddling (type I), with the lower conduction edge in InGaP₂ and the higher valence edge in InGaP₂"}, "standard_errors": {"valence_offset_eV": 0.07, "conduction_offset_eV": 0.07, "interface_dipole_eV": 0.07}, "definitions": {"valence_offset_eV": "The film's valence edge less the substrate's.", "conduction_offset_eV": "The film's conduction edge less the substrate's.", "work_of_separation_J_per_m2": "The energy to part the interface into two relaxed slabs, with the film still strained.", "shortest_distance_across_A": "The shortest distance between an atom of the substrate and one of the film.", "interface_dipole_eV": "How far joining raises the film's levels against the substrate's, from where a common vacuum level puts them.", "standard_errors": "Rough allowances for tied endings, a field in a slab, charge in r²SCAN's bands or a semimetal's gap on the k-mesh. They aren't statistical, and leave out the method's own error."}, "search": ["the learned potential PET-MAD, with D3's dispersion, relaxed 32 placings, and has a work of separation of 0.16 J/m² for this one", "SiC₂N₄ ends, before relaxing and in one cell of its face, in N, C at 1.0 Å, N at 2.0 Å (the cut goes through a plane of N₂, and leaves it partly filled, with N)", "InGaP₂ ends, before relaxing and in one cell of its face, in InGaP₂, InGaP₂ at 2.1 Å", "InGaP₂'s indices are on its ordered cell's axes, and its (112) is the (110) face of its parent zincblende"], "other_endings": [], "bonding": "shortest distance across 1.88 Å (Ga–N, the film's atom first); contacts within 1.17 times their covalent radii and 0.7 Å of both atoms' shortest: Ga–N 0.8 per nm² at 1.88 Å, In–N 0.8 per nm² at 2.10 Å, P–Si 1.6 per nm² at 2.26–2.30 Å", "structure": {"cell_A": [[0.0, 9.39, 0.0], [-13.279, 0.0, 0.0], [0.0, 0.0, 56.0]], "symbols": "N C N Si Si C C N N N N N N C C N N Si Si C C N N N N N N C C N N Si Si C C N N N N N N C C N N Si Si C C N N N N N C N N C N Si Si C C N N N N N N C C N N Si Si C C N N N N N N C C N N Si Si C C N N N N N N C C N N Si Si C C N N N N N C N P In Ga P P In Ga P P In Ga P P In Ga P P In Ga P P In Ga P P In Ga P P In Ga P P In Ga P P In Ga P P In Ga P P In Ga P P In Ga P P In Ga P P In Ga P P In Ga P P In Ga P P In Ga P P In Ga P P In Ga P P In Ga P P In Ga P P In Ga P P In Ga P P In Ga P P In Ga P P In Ga P P In Ga P P In Ga P P In Ga P P In Ga P P In Ga P P In Ga P", "substrate_atoms": 112, "positions_from_the_learned_potential_A": [[-4.81, 4.97, 7.43], [-5.18, 5.06, 8.55], [-5.51, 5.14, 9.77], [-6.69, 5.15, 10.88], [-2.95, 0.44, 11.41], [-1.91, 7.36, 11.01], [-1.57, 2.67, 10.77], [-2.76, 8.24, 11.25], [-1.18, 6.46, 10.79], [-1.98, 1.5, 10.65], [-1.09, 3.74, 10.84], [-4.21, 1.0, 12.31], [-6.12, 5.23, 12.47], [-4.94, 0.45, 13.13], [-5.18, 4.98, 13.19], [-5.67, 0.0, 13.94], [-4.29, 4.69, 13.94], [-6.64, 0.0, 15.3], [-3.32, 4.69, 15.3], [-1.66, 2.35, 15.3], [-1.66, 7.04, 15.3], [-2.35, 3.33, 15.3], [-0.97, 1.37, 15.3], [-2.35, 6.06, 15.3], [-0.97, 8.02, 15.3], [-4.29, 4.69, 16.67], [-5.67, 0.0, 16.67], [-4.98, 4.69, 17.65], [-4.98, 0.0, 17.65], [-5.67, 4.69, 18.63], [-4.29, 0.0, 18.63], [-6.64, 4.69, 20.0], [-3.32, 0.0, 20.0], [-1.66, 7.04, 20.0], [-1.66, 2.35, 20.0], [-2.35, 8.02, 20.0], [-0.97, 6.06, 20.0], [-2.35, 1.37, 20.0], [-0.97, 3.33, 20.0], [-4.35, 9.39, 21.35], [-5.67, 4.65, 21.43], [-5.46, 0.23, 21.74], [-4.88, 4.75, 22.33], [-6.62, 0.43, 22.13], [-4.07, 4.75, 23.27], [-7.0, 0.26, 23.76], [-2.95, 5.7, 24.06], [-1.26, 3.75, 23.99], [-2.3, 8.34, 23.75], [-1.41, 4.98, 24.09], [-1.08, 2.58, 23.83], [-3.01, 7.32, 23.64], [-1.71, 9.37, 23.74], [-5.68, 0.56, 24.67], [-4.93, 0.01, 25.48], [-4.08, 8.98, 26.19], [-11.44, 4.97, 7.43], [-11.82, 5.06, 8.55], [-12.14, 5.14, 9.77], [-0.05, 5.15, 10.88], [-9.59, 0.44, 11.41], [-8.55, 7.36, 11.01], [-8.21, 2.67, 10.77], [-9.4, 8.24, 11.25], [-7.82, 6.46, 10.79], [-8.62, 1.5, 10.65], [-7.73, 3.74, 10.84], [-10.85, 1.0, 12.31], [-12.75, 5.23, 12.47], [-11.58, 0.45, 13.13], [-11.82, 4.98, 13.19], [-12.31, 0.0, 13.94], [-10.92, 4.69, 13.94], [0.0, 0.0, 15.3], [-9.96, 4.69, 15.3], [-8.3, 2.35, 15.3], [-8.3, 7.04, 15.3], [-8.99, 3.33, 15.3], [-7.61, 1.37, 15.3], [-8.99, 6.06, 15.3], [-7.61, 8.02, 15.3], [-10.92, 4.69, 16.67], [-12.31, 0.0, 16.67], [-11.62, 4.69, 17.65], [-11.62, 0.0, 17.65], [-12.31, 4.69, 18.63], [-10.92, 0.0, 18.63], [0.0, 4.69, 20.0], [-9.96, 0.0, 20.0], [-8.3, 7.04, 20.0], [-8.3, 2.35, 20.0], [-8.99, 8.02, 20.0], [-7.61, 6.06, 20.0], [-8.99, 1.37, 20.0], [-7.61, 3.33, 20.0], [-10.96, 9.36, 21.39], [-12.3, 4.65, 21.42], [-12.02, 0.48, 21.7], [-11.49, 5.21, 22.07], [-13.09, 0.95, 22.04], [-10.63, 5.77, 22.77], [-0.43, 1.06, 23.62], [-9.49, 4.92, 23.59], [-8.85, 2.37, 23.89], [-7.93, 6.93, 23.99], [-9.64, 3.31, 23.66], [-8.27, 1.36, 24.12], [-8.14, 5.73, 24.08], [-7.68, 8.09, 23.92], [-12.52, 0.73, 24.68], [-11.85, 9.35, 25.36], [-11.14, 8.64, 26.0], [-8.01, 8.52, 48.57], [-3.34, 7.73, 47.84], [-1.1, 1.35, 47.79], [-5.5, 2.27, 48.36], [-2.52, 2.32, 46.23], [-7.0, 7.93, 46.28], [-4.73, 1.63, 46.2], [-4.66, 8.71, 46.0], [-5.82, 2.35, 44.2], [-1.43, 1.69, 44.06], [-3.6, 7.88, 44.05], [-7.92, 8.69, 44.02], [-4.72, 8.63, 42.12], [-4.76, 1.7, 42.03], [-6.92, 7.92, 42.02], [-2.42, 2.48, 41.92], [-8.02, 8.65, 40.06], [-3.64, 7.98, 39.96], [-1.38, 1.68, 39.95], [-5.72, 2.5, 39.86], [-2.48, 2.41, 37.99], [-6.94, 8.0, 37.89], [-4.68, 1.7, 37.89], [-4.6, 8.78, 37.79], [-5.78, 2.43, 35.92], [-1.39, 1.76, 35.83], [-3.56, 7.98, 35.82], [-7.91, 8.8, 35.72], [-4.66, 8.71, 33.86], [-4.7, 1.78, 33.76], [-6.87, 8.0, 33.75], [-6.78, 5.69, 33.66], [-7.93, 8.74, 31.8], [-3.57, 8.01, 31.71], [-1.29, 1.78, 31.7], [-5.64, 2.55, 31.58], [-2.4, 2.46, 29.73], [-6.87, 8.15, 29.57], [-4.6, 1.76, 29.56], [-4.48, 8.84, 29.56], [-5.53, 2.41, 27.49], [-5.66, 4.8, 28.02], [-3.32, 8.04, 27.62], [-7.74, 8.85, 27.35], [-12.44, 2.26, 48.57], [-7.77, 1.47, 47.84], [-5.53, 4.48, 47.79], [-9.93, 5.4, 48.36], [-6.94, 5.45, 46.23], [-11.42, 1.67, 46.28], [-9.16, 4.76, 46.2], [-9.08, 2.45, 46.0], [-10.25, 5.48, 44.2], [-5.85, 4.82, 44.06], [-8.02, 1.62, 44.05], [-12.35, 2.43, 44.02], [-9.14, 2.37, 42.12], [-9.18, 4.83, 42.03], [-11.35, 1.66, 42.02], [-6.84, 5.61, 41.92], [-12.45, 2.39, 40.06], [-8.06, 1.72, 39.96], [-5.8, 4.81, 39.95], [-10.15, 5.63, 39.86], [-6.9, 5.54, 37.99], [-11.37, 1.74, 37.89], [-9.11, 4.83, 37.89], [-9.03, 2.52, 37.79], [-10.21, 5.56, 35.92], [-5.82, 4.89, 35.83], [-7.99, 1.72, 35.82], [-12.33, 2.54, 35.72], [-9.09, 2.45, 33.86], [-9.12, 4.91, 33.76], [-11.29, 1.74, 33.75], [-11.21, 8.82, 33.66], [-12.35, 2.44, 31.77], [-7.99, 1.81, 31.72], [-5.66, 4.88, 31.74], [-10.13, 5.71, 31.6], [-6.9, 5.69, 29.9], [-11.3, 1.8, 29.53], [-9.06, 4.96, 29.59], [-8.96, 2.65, 29.58], [-9.85, 5.47, 27.45], [-10.04, 7.96, 27.68], [-7.58, 1.58, 28.05], [-12.19, 2.58, 27.27], [-3.58, 5.39, 48.57], [-12.19, 4.6, 47.84], [-9.96, 7.61, 47.79], [-1.07, 8.53, 48.36], [-11.37, 8.58, 46.23], [-2.57, 4.8, 46.28], [-0.31, 7.89, 46.2], [-0.23, 5.58, 46.0], [-1.4, 8.61, 44.2], [-10.28, 7.95, 44.06], [-12.45, 4.75, 44.05], [-3.5, 5.56, 44.02], [-0.29, 5.5, 42.12], [-0.33, 7.96, 42.03], [-2.5, 4.79, 42.02], [-11.27, 8.74, 41.92], [-3.6, 5.52, 40.06], [-12.49, 4.85, 39.96], [-10.23, 7.94, 39.95], [-1.29, 8.76, 39.86], [-11.33, 8.67, 37.99], [-2.51, 4.87, 37.89], [-0.26, 7.96, 37.89], [-0.17, 5.65, 37.79], [-1.35, 8.69, 35.92], [-10.25, 8.02, 35.83], [-12.41, 4.85, 35.82], [-3.48, 5.67, 35.72], [-0.23, 5.58, 33.86], [-0.27, 8.04, 33.76], [-2.44, 4.87, 33.75], [-2.36, 2.56, 33.66], [-3.41, 5.53, 31.67], [-12.47, 4.9, 31.69], [-10.14, 8.03, 31.71], [-1.24, 8.84, 31.6], [-11.24, 8.72, 29.77], [-2.48, 4.94, 29.23], [-0.18, 8.07, 29.61], [-0.14, 5.74, 29.51], [-1.04, 8.45, 27.49], [-1.04, 1.47, 27.89], [-11.95, 4.74, 27.98], [-3.57, 5.76, 26.95]], "relaxed_positions_A": [[-4.81, 4.97, 7.43], [-5.18, 5.06, 8.55], [-5.51, 5.14, 9.77], [-6.69, 5.15, 10.88], [-2.95, 0.44, 11.41], [-1.91, 7.36, 11.01], [-1.57, 2.67, 10.77], [-2.76, 8.24, 11.25], [-1.18, 6.46, 10.79], [-1.98, 1.5, 10.65], [-1.09, 3.74, 10.84], [-4.21, 1.0, 12.31], [-6.12, 5.23, 12.47], [-4.94, 0.45, 13.13], [-5.18, 4.98, 13.19], [-5.67, 0.0, 13.94], [-4.29, 4.69, 13.94], [-6.64, 0.0, 15.3], [-3.32, 4.69, 15.3], [-1.66, 2.35, 15.3], [-1.66, 7.04, 15.3], [-2.35, 3.33, 15.3], [-0.97, 1.37, 15.3], [-2.35, 6.06, 15.3], [-0.97, 8.02, 15.3], [-4.29, 4.69, 16.67], [-5.67, 0.0, 16.67], [-4.98, 4.69, 17.65], [-4.98, 0.0, 17.65], [-5.67, 4.69, 18.63], [-4.29, 0.0, 18.63], [-6.64, 4.69, 20.0], [-3.32, 0.0, 20.0], [-1.66, 7.04, 20.0], [-1.66, 2.35, 20.0], [-2.35, 8.02, 20.0], [-0.97, 6.06, 20.0], [-2.35, 1.37, 20.0], [-0.97, 3.33, 20.0], [-4.39, 9.4, 21.3], [-5.68, 4.7, 21.4], [-5.58, 0.15, 21.46], [-5.23, 4.85, 22.51], [-6.77, 0.29, 21.65], [-4.8, 4.97, 23.64], [-7.43, 0.16, 23.22], [-3.41, 5.42, 24.54], [-1.92, 3.21, 23.87], [-2.35, 7.87, 23.56], [-2.28, 4.15, 24.55], [-1.53, 2.29, 23.2], [-2.71, 6.74, 23.79], [-2.0, 8.98, 23.25], [-6.17, 0.47, 24.26], [-5.24, -0.01, 24.89], [-4.28, 9.02, 25.51], [-11.44, 4.97, 7.43], [-11.82, 5.06, 8.55], [-12.14, 5.14, 9.77], [-0.05, 5.15, 10.88], [-9.59, 0.44, 11.41], [-8.55, 7.36, 11.01], [-8.21, 2.67, 10.77], [-9.4, 8.24, 11.25], [-7.82, 6.46, 10.79], [-8.62, 1.5, 10.65], [-7.73, 3.74, 10.84], [-10.85, 1.0, 12.31], [-12.75, 5.23, 12.47], [-11.58, 0.45, 13.13], [-11.82, 4.98, 13.19], [-12.31, 0.0, 13.94], [-10.92, 4.69, 13.94], [0.0, 0.0, 15.3], [-9.96, 4.69, 15.3], [-8.3, 2.35, 15.3], [-8.3, 7.04, 15.3], [-8.99, 3.33, 15.3], [-7.61, 1.37, 15.3], [-8.99, 6.06, 15.3], [-7.61, 8.02, 15.3], [-10.92, 4.69, 16.67], [-12.31, 0.0, 16.67], [-11.62, 4.69, 17.65], [-11.62, 0.0, 17.65], [-12.31, 4.69, 18.63], [-10.92, 0.0, 18.63], [0.0, 4.69, 20.0], [-9.96, 0.0, 20.0], [-8.3, 7.04, 20.0], [-8.3, 2.35, 20.0], [-8.99, 8.02, 20.0], [-7.61, 6.06, 20.0], [-8.99, 1.37, 20.0], [-7.61, 3.33, 20.0], [-10.97, 9.35, 21.34], [-12.32, 4.71, 21.42], [-12.13, 0.28, 21.48], [-11.78, 4.76, 22.5], [-13.3, 0.57, 21.64], [-11.25, 4.81, 23.6], [-0.8, 0.76, 23.15], [-9.96, 4.8, 24.71], [-8.96, 2.29, 24.11], [-8.46, 6.95, 23.78], [-9.3, 3.22, 24.81], [-8.64, 1.34, 23.45], [-8.72, 5.84, 24.19], [-8.13, 8.01, 23.32], [-12.91, 0.7, 24.33], [-12.09, 9.25, 24.72], [-11.28, 8.47, 25.11], [-8.3, 8.54, 47.94], [-3.63, 7.75, 47.21], [-1.39, 1.37, 47.16], [-5.79, 2.28, 47.73], [-2.8, 2.33, 45.6], [-7.29, 7.94, 45.65], [-5.02, 1.64, 45.56], [-4.95, 8.72, 45.36], [-6.11, 2.36, 43.57], [-1.72, 1.71, 43.43], [-3.89, 7.89, 43.42], [-8.21, 8.7, 43.39], [-5.01, 8.64, 41.49], [-5.04, 1.72, 41.39], [-7.21, 7.94, 41.39], [-2.7, 2.49, 41.29], [-8.31, 8.66, 39.42], [-3.92, 8.0, 39.33], [-1.66, 1.7, 39.32], [-6.01, 2.51, 39.22], [-2.76, 2.42, 37.36], [-7.23, 8.02, 37.26], [-4.97, 1.72, 37.25], [-4.89, 8.79, 37.16], [-6.07, 2.44, 35.29], [-1.68, 1.78, 35.2], [-3.85, 8.0, 35.19], [-8.19, 8.81, 35.09], [-4.95, 8.72, 33.23], [-4.99, 1.8, 33.13], [-7.15, 8.02, 33.12], [-7.07, 5.7, 33.03], [-8.23, 8.72, 31.15], [-3.86, 8.05, 31.08], [-1.59, 1.8, 31.08], [-5.96, 2.6, 30.96], [-2.69, 2.46, 29.08], [-7.21, 8.15, 28.91], [-4.93, 1.82, 28.98], [-4.83, 8.88, 28.95], [-5.76, 2.33, 26.81], [-6.04, 4.69, 27.23], [-3.61, 8.22, 27.07], [-8.04, 8.79, 26.64], [-12.73, 2.28, 47.94], [-8.06, 1.49, 47.21], [-5.82, 4.5, 47.16], [-10.21, 5.41, 47.73], [-7.23, 5.46, 45.6], [-11.71, 1.68, 45.65], [-9.45, 4.77, 45.56], [-9.37, 2.46, 45.36], [-10.54, 5.49, 43.57], [-6.14, 4.84, 43.43], [-8.31, 1.63, 43.42], [-12.64, 2.44, 43.39], [-9.43, 2.38, 41.49], [-9.47, 4.85, 41.39], [-11.64, 1.68, 41.39], [-7.13, 5.62, 41.29], [-12.74, 2.4, 39.42], [-8.35, 1.74, 39.33], [-6.09, 4.83, 39.32], [-10.44, 5.64, 39.22], [-7.19, 5.55, 37.36], [-11.66, 1.76, 37.26], [-9.4, 4.85, 37.25], [-9.31, 2.53, 37.16], [-10.5, 5.57, 35.29], [-6.11, 4.91, 35.2], [-8.28, 1.74, 35.19], [-12.62, 2.55, 35.09], [-9.37, 2.46, 33.23], [-9.41, 4.93, 33.13], [-11.58, 1.76, 33.12], [-11.5, 8.83, 33.03], [-12.63, 2.43, 31.12], [-8.3, 1.8, 31.08], [-6.01, 4.9, 31.1], [-10.39, 5.71, 30.9], [-7.17, 5.68, 29.17], [-11.63, 1.81, 28.85], [-9.33, 4.87, 28.93], [-9.26, 2.57, 28.88], [-10.45, 5.53, 26.83], [-10.37, 8.06, 26.95], [-7.86, 1.56, 27.31], [-12.52, 2.62, 26.58], [-3.87, 5.41, 47.94], [-12.48, 4.62, 47.21], [-10.24, 7.63, 47.16], [-1.36, 8.54, 47.73], [-11.66, 8.59, 45.6], [-2.86, 4.81, 45.65], [-0.59, 7.9, 45.56], [-0.52, 5.59, 45.36], [-1.68, 8.62, 43.57], [-10.57, 7.97, 43.43], [-12.74, 4.76, 43.42], [-3.78, 5.57, 43.39], [-0.58, 5.51, 41.49], [-0.62, 7.98, 41.39], [-2.79, 4.81, 41.39], [-11.56, 8.75, 41.29], [-3.89, 5.53, 39.42], [-12.78, 4.87, 39.33], [-10.52, 7.96, 39.32], [-1.58, 8.77, 39.22], [-11.62, 8.68, 37.36], [-2.8, 4.89, 37.26], [-0.54, 7.98, 37.25], [-0.46, 5.66, 37.16], [-1.64, 8.7, 35.29], [-10.53, 8.04, 35.2], [-12.7, 4.87, 35.19], [-3.77, 5.68, 35.09], [-0.52, 5.59, 33.23], [-0.56, 8.06, 33.13], [-2.73, 4.89, 33.12], [-2.65, 2.57, 33.03], [-3.79, 5.57, 31.08], [-12.73, 4.89, 31.1], [-10.44, 8.04, 31.06], [-1.53, 8.87, 30.97], [-11.54, 8.72, 29.08], [-2.8, 4.92, 28.8], [-0.5, 8.11, 28.99], [-0.48, 5.78, 28.99], [-1.33, 8.45, 26.85], [-1.35, 1.49, 27.2], [-12.52, 4.7, 27.42], [-3.96, 5.91, 26.67]], "largest_force_eV_per_A": 0.045}, "notes_on_the_results": {"warnings": ["The slab of SiC₂N₄ carries a field, by which its levels are put 0.48 eV higher at the interface than in its middle. The values are less sure for that.", "Alone, the slab of SiC₂N₄ has states deep in its gap, as a face that isn't fully reconstructed does. Its bare levels, the dipole and the work may therefore be far from a real surface's, and so may the line-up where the crystals hardly bond.", "The joined cell has rearranged, moving an atom of N in SiC₂N₄ by 3.1 Å, and another search could end elsewhere.", "Alone, the slab of SiC₂N₄ has rearranged, moving an atom of N by 3.6 Å. Its bare levels are that slab's, and the work is measured against it.", "In the joined cell, through much of the slab of SiC₂N₄, some distances between neighbours have changed by about 0.8 Å beyond any strain, so it may no longer have the structure that is named."]}, "run_times": ["structure search with the learned potential PET-MAD and D3 (244 atoms): 1,040 s on 16 vCPUs (AMD EPYC).", "r²SCAN+rVV10 potentials and edges of a bulk crystal in our DFT code, 2 runs (4 to 14 atoms): 5 s each on 16 vCPUs (AMD EPYC).", "HSE06 band edges of a bulk crystal in our DFT code, 2 runs (4 to 14 atoms): 7 to 8 s each on 16 vCPUs (AMD EPYC).", "r²SCAN+rVV10 relaxation of a slab in our DFT code, 3 runs (112 to 244 atoms): 155 to 2,337 s each on 16 vCPUs (Intel Xeon).", "r²SCAN+rVV10 single point of a slab in our DFT code, 3 runs (112 to 244 atoms): 68 to 245 s each on 16 vCPUs (Intel Xeon)."]}